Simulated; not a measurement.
{"material": "Pnma YScO₃(001) on F-43m GaAs(110)", "family": "junctions of semiconductors and insulators", "design": {"substrate": "GaAs", "film": "YScO3", "fit": 1}, "method": "One abrupt interface between two stoichiometric slabs in vacuum, at 0 K, with the film strained to the substrate. Indices are on the axes of each space group's standard setting. Each crystal was relaxed beforehand in r²SCAN+rVV10 in VASP. The learned potential PET-MAD ranked its faces and endings, and with D3 chose the arrangement, and but for magnetic metals and some other magnets set the film's thinning and inner displacements and each slab's far face, which DFT holds as they are. r²SCAN+rVV10 in our DFT code (PAW, 480 eV, dipole correction) relaxed up to 6 Å on each side of the interface, and the same atoms of each slab alone, for up to three pairs of endings. The values are those of the pair with the highest work of separation less the cost of its two cuts, which is the potential's less what the bare slabs gain in DFT. Band edges are those of the unstrained bulk crystals in HSE06, plus any spin–orbit shift from r²SCAN in VASP, lined up by the atoms' potentials in each slab's middle, and followed to the interface along any field there.", "check_against_measurements": {"summary": "The valence offsets were compared with published measurements on 103 pairs, whatever face was measured, and the conduction offsets on 40, many of them derived from measured gaps. They were 0.91 and 0.93 eV off (root mean square). Half of the valence offsets were within 0.38 eV, but 19 missed by over 1 eV, and the worst by 3.9 eV. Sorted afterwards, those with a face that is said to be made neutral by a partly filled plane, or with a warning of a field, did no better than predicting no change, and those with a gap of over 6 eV were about 1.2 eV off. The work and the dipole are unchecked. About a fifth of the library was added after this comparison: most of its magnets, ordered alloys and semimetals, every crystal of over 24 atoms, and those with Pr, Nd or a noble gas.", "properties": {"valence offset": {"bar": "missed, with a mean error in a change of 0.92 eV, against a bar of 0.35 and 1.76 for predicting no change", "least_change_taken_as_resolved": "0.95 eV"}, "conduction offset": {"bar": "missed, with a mean error in a change of 0.70 eV, against a bar of 0.35 and 1.42 for predicting no change", "least_change_taken_as_resolved": "0.95 eV"}}}, "known_limit": "Our DFT code often warns that a k-mesh, which is shifted off Γ, lacks the crystal's symmetry. For 107 bulk crystals with that warning, the HSE06 gaps were within 0.1 eV of VASP's. Its effect on the slabs is untested.", "warnings": ["Nothing tests how far the two crystals would react in time, or whether this interface could be grown. Other faces, endings or oxygen contents can give very different values."], "substrate": {"formula": "GaAs", "space_group": "F-43m", "lattice_lengths_A": [5.65, 5.65, 5.65], "face": "(110)", "cells_in_the_ending": 1, "outer_planes_before_relaxing": "GaAs, GaAs at 2.0 Å", "on_the_relaxed_bare_face": "each element's outermost atom lies at a depth of 0.0 Å for As and 0.7 Å for Ga", "hse06_gap_eV": 1.31, "r2scan_rvv10_gap_without_spin_orbit_coupling_eV": 1.02, "spin_orbit_coupling_included": true, "bare_ionisation_energy_eV": 5.17, "bare_electron_affinity_eV": 3.86}, "film": {"formula": "YScO3", "space_group": "Pnma", "lattice_lengths_A": [5.715, 7.888, 5.417], "face": "(001)", "cells_in_the_ending": 1, "outer_planes_before_relaxing": "O₂, O at 0.3 Å, Y₂Sc₂ at 1.0 Å, O at 1.7 Å", "on_the_relaxed_bare_face": "each element's outermost atom lies at a depth of 0.0 Å for O, 0.7 Å for Y and 0.8 Å for Sc", "note": "The lattice lengths are the unstrained crystal's, and the bare levels the strained film's.", "hse06_gap_eV": 6.3, "r2scan_rvv10_gap_without_spin_orbit_coupling_eV": 5.03, "spin_orbit_coupling_included": true, "bare_ionisation_energy_eV": 6.76, "bare_electron_affinity_eV": 0.45}, "fit": "1 cell of YScO₃(001) on 2 of GaAs(110), with [100] along [001], in 45.1 Å² and 118 atoms; the film is strained by +1.3% and −1.1% in the plane and +0.1% along its normal", "values": {"valence_offset_eV": -2.54, "conduction_offset_eV": 2.46, "work_of_separation_J_per_m2": 1.48, "shortest_distance_across_A": 1.94, "interface_dipole_eV": -0.95, "alignment": "straddling (type I), with the lower conduction edge in GaAs and the higher valence edge in GaAs"}, "standard_errors": {}, "definitions": {"valence_offset_eV": "The film's valence edge less the substrate's.", "conduction_offset_eV": "The film's conduction edge less the substrate's.", "work_of_separation_J_per_m2": "The energy to part the interface into two relaxed slabs, with the film still strained.", "shortest_distance_across_A": "The shortest distance between an atom of the substrate and one of the film.", "interface_dipole_eV": "How far joining raises the film's levels against the substrate's, from where a common vacuum level puts them."}, "search": ["the learned potential PET-MAD, with D3's dispersion, relaxed 32 placings, and has a work of separation of 1.48 J/m² for this one", "GaAs ends, before relaxing and in one cell of its face, in GaAs, GaAs at 2.0 Å", "YScO₃ ends, before relaxing and in one cell of its face, in O₂, O at 0.3 Å, Y₂Sc₂ at 1.0 Å, O at 1.7 Å"], "other_endings": [], "bonding": "shortest distance across 1.94 Å (O–Ga, the film's atom first); contacts within 1.17 times their covalent radii and 0.7 Å of both atoms' shortest: O–Ga 4.4 per nm² at 1.94 Å, Y–As 4.4 per nm² at 3.08–3.14 Å", "structure": {"cell_A": [[0.0, 5.65, 0.0], [-7.99, 0.0, 0.0], [0.0, 0.0, 56.0]], "symbols": "Ga As Ga As Ga As Ga As Ga As Ga As Ga As Ga As Ga As Ga As Ga As Ga As Ga As Ga As Ga As Ga As Ga As Ga As Ga As Ga As Ga As Ga As Ga As Ga As O O O Y Sc Sc Y O O O O O O Y Sc Sc Y O O O O O O Y Sc Sc Y O O O O O O Y Sc Sc Y O O O O O O Y Sc Sc Y O O O O O O Y Sc Sc Y O O O O O O Y Sc Sc Y O O O", "substrate_atoms": 48, "positions_from_the_learned_potential_A": [[-2.0, 2.42, 7.75], [-4.0, 1.23, 7.08], [-4.0, 0.01, 9.23], [-2.0, 4.25, 9.33], [-2.0, 2.81, 11.33], [-4.0, 1.39, 11.3], [-3.99, 0.0, 13.31], [-2.0, 4.24, 13.31], [-2.0, 2.82, 15.31], [-3.99, 1.41, 15.31], [-3.99, 0.0, 17.31], [-2.0, 4.24, 17.31], [-2.0, 2.82, 19.3], [-3.99, 1.41, 19.3], [-3.99, 0.0, 21.3], [-2.0, 4.24, 21.3], [-2.0, 2.82, 23.3], [-3.99, 1.41, 23.3], [-3.98, 5.65, 25.29], [-1.99, 4.23, 25.3], [-1.99, 2.89, 27.35], [-3.98, 1.44, 27.26], [-4.09, 5.6, 29.17], [-1.98, 4.17, 29.44], [-6.0, 2.42, 7.75], [-0.01, 1.23, 7.08], [-0.0, 0.01, 9.23], [-6.0, 4.25, 9.33], [-5.99, 2.81, 11.33], [-0.0, 1.39, 11.3], [-7.99, 0.0, 13.31], [-5.99, 4.24, 13.31], [-5.99, 2.82, 15.31], [0.0, 1.41, 15.31], [0.0, 0.0, 17.31], [-5.99, 4.24, 17.31], [-5.99, 2.82, 19.3], [-7.99, 1.41, 19.3], [-7.99, 0.0, 21.3], [-5.99, 4.24, 21.3], [-5.99, 2.82, 23.3], [0.0, 1.41, 23.3], [-0.01, 5.64, 25.29], [-5.99, 4.24, 25.28], [-5.98, 2.83, 27.26], [-0.0, 1.44, 27.27], [-7.87, 5.61, 29.17], [-5.98, 4.04, 29.35], [-0.15, 2.68, 48.92], [-3.77, 2.68, 48.92], [-5.96, 4.45, 48.66], [-1.96, 1.74, 48.19], [-4.01, 4.55, 48.14], [-7.9, 4.55, 48.15], [-5.95, 2.18, 48.12], [-1.96, 5.11, 47.87], [-7.39, 0.73, 47.06], [-4.52, 0.72, 47.05], [-7.5, 3.66, 46.4], [-4.43, 3.66, 46.4], [-1.96, 2.25, 46.11], [-5.96, 5.09, 45.6], [-3.98, 1.89, 45.43], [-7.94, 1.89, 45.43], [-1.96, 4.39, 45.32], [-5.96, 1.6, 44.73], [-0.55, 0.2, 44.38], [-3.37, 0.2, 44.38], [-0.51, 3.03, 43.77], [-3.41, 3.03, 43.77], [-5.96, 4.44, 43.43], [-1.96, 1.58, 42.85], [-3.96, 4.75, 42.74], [-7.96, 4.75, 42.74], [-5.96, 2.27, 42.63], [-1.97, 5.07, 42.03], [-7.41, 0.83, 41.7], [-4.52, 0.83, 41.7], [-7.42, 3.65, 41.06], [-4.52, 3.65, 41.06], [-1.97, 2.25, 40.73], [-5.96, 5.1, 40.13], [-3.96, 1.93, 40.03], [-7.96, 1.93, 40.02], [-1.96, 4.41, 39.92], [-5.96, 1.61, 39.33], [-0.51, 0.2, 38.99], [-3.41, 0.2, 38.99], [-0.51, 3.03, 38.35], [-3.41, 3.03, 38.35], [-5.96, 4.44, 38.01], [-1.96, 1.58, 37.42], [-3.96, 4.75, 37.31], [-7.96, 4.75, 37.32], [-5.96, 2.27, 37.2], [-1.97, 5.07, 36.61], [-7.41, 0.83, 36.28], [-4.52, 0.83, 36.28], [-7.39, 3.56, 35.69], [-4.53, 3.56, 35.69], [-1.97, 2.23, 35.19], [-5.96, 5.08, 34.74], [-3.97, 1.91, 34.6], [-7.95, 1.91, 34.59], [-1.97, 4.46, 34.49], [-5.96, 1.64, 33.86], [-0.12, 5.59, 33.88], [-3.82, 5.59, 33.88], [-0.45, 2.92, 32.73], [-3.49, 2.91, 32.73], [-5.96, 4.37, 32.48], [-1.97, 1.83, 31.5], [-3.95, 4.83, 32.07], [-7.97, 4.84, 32.07], [-5.96, 2.15, 31.78], [-1.97, 5.39, 32.11], [-7.71, 0.91, 30.85], [-4.22, 0.91, 30.85]], "relaxed_positions_A": [[-2.0, 2.42, 7.75], [-4.0, 1.23, 7.08], [-4.0, 0.01, 9.23], [-2.0, 4.25, 9.33], [-2.0, 2.81, 11.33], [-4.0, 1.39, 11.3], [-3.99, 0.0, 13.31], [-2.0, 4.24, 13.31], [-2.0, 2.82, 15.31], [-3.99, 1.41, 15.31], [-3.99, 0.0, 17.31], [-2.0, 4.24, 17.31], [-2.0, 2.82, 19.3], [-3.99, 1.41, 19.3], [-3.99, 0.0, 21.3], [-2.0, 4.24, 21.3], [-2.0, 2.82, 23.3], [-3.99, 1.41, 23.3], [-3.98, 5.64, 25.29], [-1.99, 4.23, 25.3], [-1.99, 2.89, 27.34], [-3.98, 1.43, 27.27], [-4.07, 5.6, 29.19], [-1.98, 4.17, 29.42], [-6.0, 2.42, 7.75], [-0.01, 1.23, 7.08], [-0.0, 0.01, 9.23], [-6.0, 4.25, 9.33], [-5.99, 2.81, 11.33], [-0.0, 1.39, 11.3], [-7.99, 0.0, 13.31], [-5.99, 4.24, 13.31], [-5.99, 2.82, 15.31], [0.0, 1.41, 15.31], [0.0, 0.0, 17.31], [-5.99, 4.24, 17.31], [-5.99, 2.82, 19.3], [-7.99, 1.41, 19.3], [-7.99, 0.0, 21.3], [-5.99, 4.24, 21.3], [-5.99, 2.82, 23.3], [0.0, 1.41, 23.3], [-0.0, 5.64, 25.29], [-5.99, 4.24, 25.29], [-5.98, 2.82, 27.27], [-0.0, 1.43, 27.27], [-7.88, 5.6, 29.18], [-5.98, 4.05, 29.35], [-0.15, 2.69, 48.93], [-3.78, 2.69, 48.93], [-5.96, 4.45, 48.67], [-1.97, 1.74, 48.2], [-4.01, 4.55, 48.15], [-7.91, 4.55, 48.15], [-5.96, 2.19, 48.12], [-1.97, 5.11, 47.87], [-7.4, 0.73, 47.06], [-4.53, 0.73, 47.06], [-7.5, 3.67, 46.41], [-4.44, 3.66, 46.41], [-1.97, 2.25, 46.11], [-5.97, 5.1, 45.61], [-3.98, 1.89, 45.44], [-7.94, 1.89, 45.44], [-1.96, 4.4, 45.33], [-5.96, 1.6, 44.74], [-0.56, 0.21, 44.39], [-3.37, 0.2, 44.39], [-0.52, 3.03, 43.78], [-3.41, 3.03, 43.78], [-5.96, 4.44, 43.44], [-1.96, 1.59, 42.85], [-3.97, 4.76, 42.74], [-7.96, 4.76, 42.74], [-5.97, 2.27, 42.63], [-1.97, 5.08, 42.04], [-7.42, 0.83, 41.71], [-4.52, 0.83, 41.71], [-7.42, 3.66, 41.07], [-4.52, 3.66, 41.07], [-1.97, 2.25, 40.73], [-5.97, 5.1, 40.14], [-3.97, 1.93, 40.03], [-7.96, 1.93, 40.03], [-1.96, 4.41, 39.92], [-5.96, 1.62, 39.33], [-0.51, 0.21, 38.99], [-3.41, 0.2, 38.99], [-0.52, 3.03, 38.36], [-3.41, 3.03, 38.36], [-5.96, 4.44, 38.02], [-1.96, 1.59, 37.43], [-3.97, 4.76, 37.32], [-7.96, 4.76, 37.32], [-5.97, 2.27, 37.21], [-1.97, 5.08, 36.62], [-7.42, 0.83, 36.29], [-4.52, 0.83, 36.29], [-7.4, 3.56, 35.7], [-4.53, 3.56, 35.7], [-1.97, 2.23, 35.2], [-5.96, 5.09, 34.75], [-3.98, 1.91, 34.6], [-7.95, 1.91, 34.6], [-1.97, 4.46, 34.49], [-5.97, 1.64, 33.86], [-0.12, 5.59, 33.9], [-3.82, 5.59, 33.9], [-0.46, 2.92, 32.74], [-3.48, 2.92, 32.75], [-5.96, 4.38, 32.5], [-1.97, 1.83, 31.51], [-3.96, 4.84, 32.09], [-7.97, 4.84, 32.09], [-5.97, 2.16, 31.78], [-1.97, 5.39, 32.13], [-7.73, 0.92, 30.86], [-4.21, 0.92, 30.86]], "largest_force_eV_per_A": 0.056}, "run_times": ["structure search with the learned potential PET-MAD and D3 (118 atoms): 203 s on 16 vCPUs (AMD EPYC).", "r²SCAN+rVV10 potentials and edges of a bulk crystal in our DFT code, 2 runs (2 to 20 atoms): 9 to 13 s each on 16 vCPUs (AMD EPYC, Intel Xeon).", "HSE06 band edges of a bulk crystal in our DFT code (2 atoms): 11 s on 16 vCPUs (Intel Xeon).", "HSE06 band edges of a bulk crystal in our DFT code (20 atoms): 14 s on 60 vCPUs (AMD EPYC).", "r²SCAN+rVV10 relaxation of a slab in our DFT code, 3 runs (48 to 118 atoms): 38 to 190 s each on 16 vCPUs (AMD EPYC).", "r²SCAN+rVV10 single point of a slab in our DFT code, 3 runs (48 to 118 atoms): 37 to 161 s each on 16 vCPUs (AMD EPYC)."]}